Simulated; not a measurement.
{"film": "amorphous InGaZnO₄ (cooled at 3 K/ps)", "defect": "one H in an oxygen vacancy", "series": "Single H atoms in oxygen vacancies in amorphous InGaZnO₄ (cooled at 3 K/ps), from site to site", "method": "Plane-wave PAW DFT in our DFT code, at the one k-point (¼, ¼, ¼) and at the film's own fixed lattice. r²SCAN found the structures, with the middle of a smooth cutoff at 330 eV in the searches and then at 540 eV. HSE06, DD-PBE0 and HISS are single points at those structures, at 510 eV. DD-PBE0 has 1/ε∞ = 0.275 of exact exchange, by the film's calculated ε∞, and HISS is a double range-separated hybrid. An even number of electrons was relaxed without spin, and then tested for a lower magnetic state in r²SCAN, but in the hybrids only at saddles with a narrow gap. \"HSE06, relaxed\" is no single point, but has each structure converged again in HSE06. At each charge DFT relaxed starting structures about the site, and for a full shell that stayed there a learned potential proposed more. The lowest form at the site was taken, which needn't be the lowest in the cell. Where hops were searched, it then settled, step by step, into any lower minimum that it reaches with its electrons kept, either over less than 0.2 eV or, if that minimum is no hop away, by a way no higher than its lowest hop. Values are for the settled form unless they say otherwise. Only forms with the H on metal were searched, and a hydroxyl beside trapped electrons may lie lower. Further electrons count as the defect's if a metal within 4.2 Å of the H has a good share of them, so their trap may be a new bond beside it. Some starts at −1 moved metals or an O by 1 to 3 Å to make room for one, and how fast such a form arises is unknown. The learned potential followed up only the first round of those starts, and only where that gave a new or lower form. A hop moves an O or H by over 1.5 Å to another site, or changes what an H is bonded to. It keeps any trapped electrons at every minimum and saddle on its way, and in r²SCAN has a barrier back of at least 0.15 eV. Its barrier is r²SCAN's highest saddle over the start, with no zero-point energy or correction for images. Where it has several, those within 0.1 eV of that one were tested too, and some lower ones, as where its prefactor is large. Its rate adds the waiting time over any of them that lengthens the wait by a quarter or more in some method. An untested one may still be the slowest. A rate is along that one way, and counts no time in any minimum but the start. A hop's end may fall further. A single hop may be undone, so these aren't the activation energies of diffusion. Climbing-image nudged elastic bands (NEBs) ran towards the likeliest neighbouring minima. A saddle was sought at each hump, and any that converged was relaxed down both sides, until saddles, or NEBs with no hump, joined the two ends, or a few rounds had run. The lowest hops found are given, with each sort of end in turn. Rates are from harmonic transition-state theory with quantum modes and no thermal expansion, times Skodje and Truhlar's tunnelling factor for a parabolic barrier. A prefactor is one saddle's rate divided by exp(−barrier/kT), so it includes the zero-point energy, which the barrier leaves out. Every method's rate has r²SCAN's prefactor, in which any other mode within 15 cm⁻¹ of zero counts as 15. The modes are the whole cell's, at the lower cutoff. Structures and charges are r²SCAN's. In, Ga and Zn count as bonded to O within 2.65, 2.35 and 2.5 Å, and to H within 2.45, 2.2 and 2.25. A bond to O is broken or made if it passes that by 0.15 Å on both sides. Coordinates are in Å from the O, the vacant site, the H or the middle of two H.", "film's_making": "The film is modelled by 8 cubic, periodic and stoichiometric cells of 168 atoms, with no surface and no hydrogen of their own. A learned potential cooled each from a melt, at 3 K/ps from 1,900 to 700 K, at no pressure. r²SCAN relaxed the cells to zero pressure, though a cube keeps a shear stress of about 1 GPa, and aged them: it put a vacancy (neutral, and +2) or a proton at each O, or a hydride beside each metal atom, relaxed, undid that and relaxed again, and kept any form that was over 0.04 eV lower with no O–O or metal–metal bond. A wider search can still find lower ones. A sputtered or ALD film isn't made so, and its structure may differ.", "known_errors": "At 34 sites r²SCAN's search was repeated with twice the effort and another seed. Of their 50 lowest barriers, 37 stayed within 0.05 eV. The rest moved by a median of 24%, and three several-fold, mostly as the defect began in another form. At the full cutoff and with opposite finite differences, 12 hops' r²SCAN prefactors moved by 0.08 of a decade (root mean square; 20%), but the harmonic approximation itself wasn't tested. Converged again in cells eight times as large, in r²SCAN at the lower cutoff, 61 barriers moved by 0.10 eV (root mean square; 12% of their mean), and most where the defect rearranges the film widely. Nine more had saddles whose filled level lay over r²SCAN's conduction edge or within 0.3 eV of it, and at least four of those ionised. Even with their electrons kept at the defect, the nine fell by 25% on average (17% in HSE06 at those structures), and two by over 75%. At the same structures, 31 r²SCAN barriers differed in VASP by 0.05 eV (root mean square; 6%). Against the RPA at the same structures, 36 barriers of defects with H were on average 12% lower in r²SCAN, and 7 to 8% in HSE06 and DD-PBE0, while HISS's scattered by 12%. For 24 of bare vacancies, the root mean square difference was 5% in HSE06 and DD-PBE0, 10% in r²SCAN and 14% in HISS.", "lab_check": "We found no measured barrier or rate that is known to be this defect's, so these values are unchecked. Models of films' anneals and transistors' drift that were built on like calculations have missed their tests against measurements.", "cell": {"atoms": "In24 Ga24 Zn24 O96", "side_Å": 12.85, "film's_density_g/cm³": 5.88}, "site": "cell 3, site 72 (InGaZn2), an O that was chosen at random, apart from its cell's others", "charges": [{"charge": "+1", "start": {"vacant_O_site_in_the_perfect_film": {"its_metals_(and_how_many_O_each_has)": "Ga at 1.88 Å (4 O), Zn at 2.02 Å (4 O), Zn at 2.10 Å (5 O), In at 2.29 Å (6 O)", "Bader_charge_e": -1.3, "electron's_potential_energy_over_the_mean_at_O_eV": -0.1}, "hydrogen_is": "H on metal", "hydrogen": [{"nearest_O_Å": 2.616, "its_metals": "Ga at 1.65 Å (3 O), Zn at 1.71 Å (3 O)", "Bader_charge_e": -0.45}]}, "search": "48 relaxations at neighbouring places, 38 NEBs and 47 saddles", "ionising": "It can give electrons to the conduction band, as it becomes a hydroxyl. In r²SCAN the lowest such way found has its top 1.80 eV over the start. That is only an upper bound, and has no rate, since the band lies well over its true edge at this k-point.", "hops": [{"hop": "from H on metal to a hydroxyl", "saddles_on_the_way": 2, "H_moves_Å": [1.77], "film's_change": {"furthest_move": "Zn by 0.82 Å", "move_over_0.5_Å": "1 Zn and 1 Ga", "bonds_broken": "1 Ga–O and 1 Zn–O", "bonds_made": "1 Zn–O"}, "saddle": {"its_unstable_mode_moves_most": "H", "hydrogen": [{"nearest_O_Å": 1.34, "next_O_Å": 2.38, "between_those_O_Å": 2.68, "nearest_O's_metals": "Ga at 1.87 Å (4 O), In at 2.09 Å (5 O), Zn at 2.16 Å (4 O)", "its_metals": "Ga at 1.88 Å (3 O), Zn at 1.98 Å (3 O)", "Bader_charge_e": 0.06}], "atoms_within_3.5_Å_of_the_moving_H_xyz": "H 0.00 0.00 0.00; O 0.84 -0.52 0.91; Ga -1.19 1.44 0.20; Zn -0.25 0.16 -1.96; O 1.09 -1.36 -1.63; O -0.80 1.01 2.17; In -0.69 -1.44 1.98; Ga 2.13 -1.39 -0.12; O 0.21 2.66 0.03; Zn 1.27 1.21 2.13; O -3.23 -0.58 0.71; O 0.46 1.88 -2.83", "imaginary_wavenumber_cm⁻¹": 1283}, "end": {"hydrogen_is": "a hydroxyl", "hydrogen": [{"nearest_O_Å": 0.989, "next_O_Å": 2.34, "between_those_O_Å": 2.68, "nearest_O's_metals": "Ga at 1.91 Å (4 O), In at 2.16 Å (4 O), Zn at 2.28 Å (4 O)", "Bader_charge_e": 0.54}], "trapped_electrons": {"of_the_highest_filled_level": "Ga with 2 O has 21% (and gains 0.84 e), Zn with 3 O has 14% (and gains 0.33 e)", "closest_of_those_metals": "Ga–Zn at 2.45 Å, against 3.07 in the perfect film"}}, "end_over_the_start_eV": {"r²SCAN": 0.9, "HSE06": 0.85, "DD-PBE0": 0.86, "HISS": 0.95, "HSE06, relaxed": 0.83}, "barrier_eV": {"r²SCAN": 1.3, "HSE06": 1.35, "DD-PBE0": 1.39, "HISS": 1.59, "HSE06, relaxed": 1.35}, "barrier's_range_across_methods": {"eV": 0.29, "percent_of_their_mean": 21}, "zero-point_change_eV": -0.08, "rates": {"100 °C": {"prefactor_THz": 350.0, "log10_of_the_rate_per_second": {"r²SCAN": -3.1, "HSE06": -3.7, "DD-PBE0": -4.3, "HISS": -7.0, "HSE06, relaxed": -3.7}, "range_in_decades": 3.9, "H's_rate_over_D's": 4.0}, "250 °C": {"prefactor_THz": 110.0, "log10_of_the_rate_per_second": {"r²SCAN": 1.5, "HSE06": 1.0, "DD-PBE0": 0.6, "HISS": -1.3, "HSE06, relaxed": 1.0}, "range_in_decades": 2.8, "H's_rate_over_D's": 2.3}, "400 °C": {"prefactor_THz": 74.0, "log10_of_the_rate_per_second": {"r²SCAN": 4.1, "HSE06": 3.7, "DD-PBE0": 3.4, "HISS": 1.9, "HSE06, relaxed": 3.7}, "range_in_decades": 2.2, "H's_rate_over_D's": 1.9}}}, {"hop": "from H on metal to a hydroxyl", "saddles_on_the_way": 2, "H_moves_Å": [2.23], "film's_change": {"furthest_move": "Zn by 0.82 Å", "move_over_0.5_Å": "1 Zn, 1 O and 1 Ga", "bonds_broken": "1 Ga–O and 2 Zn–O", "bonds_made": "1 Zn–O"}, "saddle": {"its_unstable_mode_moves_most": "H", "hydrogen": [{"nearest_O_Å": 1.386, "next_O_Å": 2.57, "between_those_O_Å": 2.98, "nearest_O's_metals": "Zn at 1.87 Å (4 O), Ga at 1.99 Å (5 O), In at 2.23 Å (6 O)", "its_metals": "Ga at 1.76 Å (3 O)", "Bader_charge_e": 0.01}], "atoms_within_3.5_Å_of_the_moving_H_xyz": "H 0.00 0.00 0.00; O -1.19 -0.47 0.53; Ga 0.77 1.57 0.22; Zn -1.40 -1.57 -0.97; O -0.85 2.42 -0.09; Zn 1.70 0.22 -2.02; In 1.41 -1.31 1.88; O 1.20 1.14 2.14; In -2.61 1.17 0.02; O -2.36 0.11 -1.92; Ga -2.00 -0.68 2.34; O -0.11 -2.63 -1.87; O -0.41 -1.70 2.73; O 3.05 -0.42 1.07; O -2.41 1.15 2.21; O 2.21 2.69 -0.03", "imaginary_wavenumber_cm⁻¹": 1317}, "end": {"hydrogen_is": "a hydroxyl", "hydrogen": [{"nearest_O_Å": 0.969, "next_O_Å": 2.41, "between_those_O_Å": 2.53, "nearest_O's_metals": "Zn at 1.91 Å (4 O), Ga at 2.06 Å (5 O), In at 2.21 Å (6 O)", "Bader_charge_e": 0.54}], "trapped_electrons": {"of_the_highest_filled_level": "Ga with 3 O has 21% (and gains 0.76 e), Zn with 3 O has 17% (and gains 0.35 e)", "closest_of_those_metals": "Ga–Zn at 2.52 Å, against 3.07 in the perfect film"}}, "end_over_the_start_eV": {"r²SCAN": 0.69, "HSE06": 0.66, "DD-PBE0": 0.67, "HISS": 0.77, "HSE06, relaxed": 0.66}, "barrier_eV": {"r²SCAN": 1.43, "HSE06": 1.47, "DD-PBE0": 1.5, "HISS": 1.68, "HSE06, relaxed": 1.47}, "barrier's_range_across_methods": {"eV": 0.25, "percent_of_their_mean": 17}, "zero-point_change_eV": -0.08, "rates": {"100 °C": {"prefactor_THz": 590.0, "log10_of_the_rate_per_second": {"r²SCAN": -4.5, "HSE06": -5.0, "DD-PBE0": -5.5, "HISS": -7.9, "HSE06, relaxed": -5.1}, "range_in_decades": 3.4, "H's_rate_over_D's": 4.7}, "250 °C": {"prefactor_THz": 170.0, "log10_of_the_rate_per_second": {"r²SCAN": 0.5, "HSE06": 0.1, "DD-PBE0": -0.2, "HISS": -1.9, "HSE06, relaxed": 0.0}, "range_in_decades": 2.4, "H's_rate_over_D's": 2.4}, "400 °C": {"prefactor_THz": 110.0, "log10_of_the_rate_per_second": {"r²SCAN": 3.4, "HSE06": 3.0, "DD-PBE0": 2.8, "HISS": 1.5, "HSE06, relaxed": 3.0}, "range_in_decades": 1.9, "H's_rate_over_D's": 1.9}}}, {"hop": "from H on metal to a hydroxyl", "saddles_on_the_way": 2, "H_moves_Å": [1.94], "film's_change": {"furthest_move": "Ga by 0.85 Å", "move_over_0.5_Å": "1 Ga and 1 Zn", "bonds_broken": "1 Ga–O and 1 Zn–O", "bonds_made": "1 Ga–O and 1 Zn–O"}, "saddle": {"its_unstable_mode_moves_most": "H", "hydrogen": [{"nearest_O_Å": 1.483, "its_metals": "Ga at 1.69 Å (3 O), Zn at 1.82 Å (3 O)", "Bader_charge_e": -0.11}], "atoms_within_3.5_Å_of_the_moving_H_xyz": "H 0.00 0.00 0.00; O 0.82 1.12 0.53; Ga -1.42 -0.26 0.89; Zn 0.02 -1.05 -1.49; O 0.76 0.62 -2.40; Ga 1.48 1.96 -1.02; O -0.61 -0.32 2.66; O 1.26 -1.89 1.59; Zn 1.52 -0.06 2.36; O -2.68 0.96 0.44; O 1.33 -2.56 -1.12; Zn 0.62 2.77 1.65; O -2.70 -1.73 1.14", "imaginary_wavenumber_cm⁻¹": 1086}, "end": {"hydrogen_is": "a hydroxyl", "hydrogen": [{"nearest_O_Å": 0.978, "next_O_Å": 2.59, "between_those_O_Å": 2.89, "nearest_O's_metals": "Ga at 1.90 Å (5 O), Zn at 2.01 Å (5 O)", "Bader_charge_e": 0.5}], "trapped_electrons": {"of_the_highest_filled_level": "Ga with 3 O has 20% (and gains 0.81 e), Zn with 3 O has 15% (and gains 0.31 e)", "closest_of_those_metals": "Ga–Zn at 2.63 Å, against 3.07 in the perfect film"}}, "end_over_the_start_eV": {"r²SCAN": 0.76, "HSE06": 0.7, "DD-PBE0": 0.72, "HISS": 0.88, "HSE06, relaxed": 0.71}, "barrier_eV": {"r²SCAN": 1.64, "HSE06": 1.71, "DD-PBE0": 1.76, "HISS": 1.98, "HSE06, relaxed": 1.72}, "barrier's_range_across_methods": {"eV": 0.34, "percent_of_their_mean": 19}, "zero-point_change_eV": -0.1, "rates": {"100 °C": {"prefactor_THz": 1100.0, "log10_of_the_rate_per_second": {"r²SCAN": -7.2, "HSE06": -8.1, "DD-PBE0": -8.7, "HISS": -11.8, "HSE06, relaxed": -8.2}, "range_in_decades": 4.6, "H's_rate_over_D's": 2.9}, "250 °C": {"prefactor_THz": 430.0, "log10_of_the_rate_per_second": {"r²SCAN": -1.2, "HSE06": -1.9, "DD-PBE0": -2.3, "HISS": -4.5, "HSE06, relaxed": -1.9}, "range_in_decades": 3.3, "H's_rate_over_D's": 2.0}, "400 °C": {"prefactor_THz": 300.0, "log10_of_the_rate_per_second": {"r²SCAN": 2.2, "HSE06": 1.6, "DD-PBE0": 1.3, "HISS": -0.4, "HSE06, relaxed": 1.6}, "range_in_decades": 2.5, "H's_rate_over_D's": 1.7}}}]}], "note_on_the_runs": "A run of rough relaxations has up to four, with the time of all and the steps of the longest.", "run_times": ["rough r²SCAN relaxations of a search, in our DFT code, 15 runs (168 atoms): 275 to 560 s each on 8 vCPUs (AMD EPYC).", "rough r²SCAN bands, with their saddles and descents, in our DFT code, 38 runs (168 atoms): 246 to 1,911 s each on 8 vCPUs (AMD EPYC).", "r²SCAN saddle search and single point, in our DFT code, 4 runs (168 atoms): 198 to 330 s each on 8 vCPUs (AMD EPYC).", "single points in HSE06, DD-PBE0, HISS, with the search for lower states, in our DFT code, 6 runs (168 atoms): 38 to 53 s each on one H200.", "HSE06 saddle search and single point, in our DFT code, 3 runs (168 atoms): 31 to 33 s each on one H200.", "r²SCAN relaxation and single point, in our DFT code, 3 runs (168 atoms): 222 to 307 s each on 8 vCPUs (AMD EPYC).", "HSE06 relaxation and single point, in our DFT code, 3 runs (168 atoms): 21 to 27 s each on one H200.", "the whole cell's rough r²SCAN force constants, by finite differences, in our DFT code, 4 runs (168 atoms): 180 to 194 s each on one H200."]}